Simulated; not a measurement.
{"material": "R-3m Y₂C(0001) on I-42d CuGaTe₂(103)", "family": "metals on semiconductors and insulators", "design": {"substrate": "CuGaTe2", "film": "Y2C", "fit": 1}, "method": "One abrupt interface between two stoichiometric slabs in vacuum, at 0 K, with the film strained to the substrate. Indices are on the axes of each space group's standard setting. Each crystal was relaxed beforehand in r²SCAN+rVV10 in VASP. The learned potential PET-MAD ranked its faces and endings, and with D3 chose the arrangement, and but for magnetic metals and some other magnets set the film's thinning and inner displacements and each slab's far face, which DFT holds as they are. r²SCAN+rVV10 in our DFT code (PAW, 480 eV, dipole correction) relaxed up to 6 Å on each side of the interface, and the same atoms of each slab alone, for up to three pairs of endings. The values are those of the pair with the highest work of separation less the cost of its two cuts, which is the potential's less what the bare slabs gain in DFT. Band edges are those of the unstrained bulk crystals in HSE06, plus any spin–orbit shift from r²SCAN in VASP, lined up by the atoms' potentials in each slab's middle, and followed to the interface along any field there.", "check_against_measurements": {"summary": "The barriers were compared with published measurements on 249 pairs, whatever face was measured and with a pair's two barriers related by its measured gap, and were 0.45 eV off for electrons and 0.53 for holes (root mean square), with the largest misses on wide gaps. Their differences between two substrates under one metal beat predicting none, though for electrons only narrowly without the gaps of over 5 eV, but those between two metals on one substrate didn't: they were 0.44 eV off against 0.38, though 70% of those measured at 0.2 eV or more had the right sign. The works were compared with those of 62 pairs, mostly from liquid drops on ceramics or glass and then raised by 28% (the median by which the solid metals' calculated surface energies exceed their liquids' measured surface tensions), and were 0.76 J/m² too high on average, most of all on nitrides, SiC and diamond, and their differences were worse than predicting none (1.04 against 0.54 J/m²). The dipole is unchecked. Where two metals' barriers were calculated to differ by 0.65 eV or more, the measured difference was typically a third of that, so a ranking of metals is the calculation's, and may not hold in real contacts. The 25 electron barriers that were calculated at 0.6 eV or less, with 1.5 eV or more for holes, were 0.5 eV too low on average. About a fifth of the library was added after this comparison: most of its magnets, ordered alloys and semimetals, every crystal of over 24 atoms, and those with Pr, Nd or a noble gas. Eleven electron barriers with those metals, seven of them Cr's, were then 0.77 eV off, or 0.43 without Cr on BN, which was 2.2 eV too low. Three more were stopped unfinished.", "properties": {"electron barrier": {"bar": "missed, with an error in a change of substrate of 0.63 eV, against a bar of 0.40 and 1.31 for predicting no change", "least_change_taken_as_resolved": "0.65 eV"}, "hole barrier": {"bar": "missed, with an error in a change of substrate of 0.80 eV, against a bar of 0.40 and 1.71 for predicting no change", "least_change_taken_as_resolved": "0.8 eV"}}, "failed": {"a barrier's change between two metals on one substrate": "an error of 0.44 eV, against a bar of 0.40 and 0.38 for predicting no change", "work of separation": "an error in a change of 1.04 J/m², against a bar of 0.45 and 0.54 for predicting no change"}}, "known_limit": "Against measurements of liquid metals on crystals with a gap, this method's works of separation did worse than predicting no change. They are those of ideal, clean faces, and can be many times the measured ones, above all on diamond, SiC and nitrides. Our DFT code often warns that a k-mesh, which is shifted off Γ, lacks the crystal's symmetry. For 107 bulk crystals with that warning, the HSE06 gaps were within 0.1 eV of VASP's. Its effect on the slabs is untested.", "warnings": ["Nothing tests how far the two crystals would react in time, or whether this interface could be grown. Other faces, endings or oxygen contents can give very different values."], "caution": "Some of these results are doubtful; see the notes after them.", "substrate": {"formula": "CuGaTe2", "space_group": "I-42d", "lattice_lengths_A": [6.003, 6.003, 11.971], "face": "(103)", "cells_in_the_ending": 1, "outer_planes_before_relaxing": "Te, Ga at 0.4 Å, Te at 0.8 Å, Ga at 1.2 Å", "on_the_relaxed_bare_face": "each element's outermost atom lies at a depth of 0.0 Å for Te, 1.1 Å for Ga and 2.2 Å for Cu", "hse06_gap_eV": 1.2, "r2scan_rvv10_gap_without_spin_orbit_coupling_eV": 0.78, "spin_orbit_coupling_included": true, "bare_ionisation_energy_eV": 5.3, "bare_electron_affinity_eV": 4.1}, "film": {"formula": "Y2C", "space_group": "R-3m", "lattice_lengths_A": [3.61, 3.61, 18.305], "face": "(0001)", "cells_in_the_ending": 1, "outer_planes_before_relaxing": "Y, C at 1.3 Å, Y at 2.7 Å", "on_the_relaxed_bare_face": "each element's outermost atom lies at a depth of 0.0 Å for Y and 1.3 Å for C", "note": "The lattice lengths are the unstrained crystal's, and the bare levels the strained film's.", "bare_work_function_eV": 4.1}, "fit": "12 cells of Y₂C(0001) on 2 of CuGaTe₂(103), with [10-10] along [010], in 129.8 Å² and 184 atoms; the film is strained by −0.2% and −4.0% in the plane and +1.5% along its normal", "values": {"electron_barrier_eV": 0.59, "hole_barrier_eV": 0.61, "work_of_separation_J_per_m2": 2.22, "shortest_distance_across_A": 2.83, "interface_dipole_eV": -0.6}, "standard_errors": {"work_of_separation_J_per_m2": 0.03, "electron_barrier_eV": 0.07, "hole_barrier_eV": 0.07, "interface_dipole_eV": 0.05, "shortest_distance_across_A": 0.02}, "definitions": {"electron_barrier_eV": "The substrate's conduction edge less the Fermi level.", "hole_barrier_eV": "The Fermi level less the substrate's valence edge.", "work_of_separation_J_per_m2": "The energy to part the interface into two relaxed slabs, with the film still strained.", "shortest_distance_across_A": "The shortest distance between an atom of the substrate and one of the film.", "interface_dipole_eV": "How far joining raises the film's levels against the substrate's, from where a common vacuum level puts them.", "standard_errors": "Rough allowances for tied endings, a field in a slab, charge in r²SCAN's bands or a semimetal's gap on the k-mesh. They aren't statistical, and leave out the method's own error."}, "search": ["the learned potential PET-MAD, with D3's dispersion, relaxed 32 placings of 2 pairs of endings, and has a work of separation of 2.15 J/m² for this one", "CuGaTe₂ ends, before relaxing and in one cell of its face, in Te, Ga at 0.4 Å, Te at 0.8 Å, Ga at 1.2 Å", "Y₂C ends, before relaxing and in one cell of its face, in Y, C at 1.3 Å, Y at 2.7 Å"], "other_endings": ["in the same DFT with CuGaTe₂ ending in Cu, Te at 0.4 Å, Cu at 0.8 Å, Te at 1.3 Å, which ranks 0.07 J/m² behind: electron barrier 0.73 eV, hole barrier 0.47 eV, dipole −0.49 eV and work of separation 2.15 J/m², with a bare ionisation energy of 5.06 eV for CuGaTe₂ and Y–Cu nearest across (its joined cell's furthest atom, of Cu, moved 3.48 Å; less sure, for a rearranged joined cell and the start of a reaction or of mixing)", "another pair of endings ties with the first, in this ranking or in the potential's alone, so its values could have come first"], "bonding": "shortest distance across 2.83 Å (Y–Ga, the film's atom first); contacts within 1.17 times their covalent radii and 0.7 Å of both atoms' shortest: Y–Ga 8.5 per nm² at 2.83–3.42 Å, Y–Te 12.3 per nm² at 2.86–3.51 Å", "structure": {"cell_A": [[6.003, 0.0, 0.0], [0.0, 21.625, 0.0], [0.0, 0.0, 48.0]], "symbols": "Cu Te Cu Te Ga Te Ga Te Cu Te Cu Te Ga Te Ga Te Cu Te Cu Te Ga Te Ga Te Cu Te Cu Te Ga Te Ga Te Cu Te Cu Te Ga Te Ga Te Cu Te Cu Te Ga Te Ga Te Cu Te Cu Te Ga Te Ga Te Cu Te Cu Te Ga Te Ga Te Cu Te Cu Te Ga Te Ga Te Cu Te Cu Te Ga Te Ga Te Cu Te Cu Te Ga Te Ga Te Cu Te Cu Te Ga Te Ga Te Cu Te Cu Te Ga Te Ga Te Cu Te Cu Te Ga Te Ga Te Y C Y Y C Y Y C Y Y C Y Y C Y Y C Y Y C Y Y C Y Y C Y Y C Y Y C Y Y C Y Y C Y Y C Y Y C Y Y C Y Y C Y Y C Y Y C Y Y C Y Y C Y Y C Y Y C Y Y C Y", "substrate_atoms": 112, "positions_from_the_learned_potential_A": [[2.82, 5.94, 8.07], [1.12, 4.41, 7.32], [2.48, 2.63, 8.54], [1.32, 0.42, 8.1], [5.57, 9.45, 9.32], [4.53, 7.04, 9.42], [0.08, 4.87, 9.64], [4.49, 2.78, 10.07], [0.18, 0.79, 10.39], [1.6, 9.58, 10.94], [2.93, 7.43, 11.4], [1.49, 5.37, 11.82], [3.03, 3.26, 12.19], [1.43, 1.21, 12.61], [0.0, 9.94, 13.03], [4.5, 7.8, 13.41], [0.0, 5.78, 13.86], [4.57, 3.71, 14.28], [0.0, 1.63, 14.69], [1.5, 10.42, 15.15], [3.0, 8.28, 15.52], [1.43, 6.21, 15.94], [3.0, 4.13, 16.35], [1.5, 1.99, 16.73], [0.0, 10.78, 17.18], [4.57, 8.71, 17.6], [0.0, 6.63, 18.01], [4.5, 4.61, 18.47], [0.0, 2.47, 18.85], [4.43, 0.39, 19.26], [3.0, 9.13, 19.68], [1.5, 6.99, 20.05], [3.0, 4.97, 20.51], [1.57, 2.89, 20.92], [3.0, 0.81, 21.34], [4.5, 9.61, 21.79], [0.0, 7.47, 22.17], [4.43, 5.39, 22.58], [0.0, 3.31, 23.0], [4.5, 1.18, 23.38], [3.0, 9.97, 23.83], [1.57, 7.89, 24.25], [3.01, 5.83, 24.66], [1.5, 3.83, 25.1], [2.89, 1.63, 25.41], [4.44, 10.3, 25.92], [0.02, 8.25, 26.42], [4.37, 6.22, 26.81], [5.88, 4.18, 27.03], [4.55, 2.04, 27.38], [5.77, 21.48, 27.9], [1.41, 8.74, 28.8], [3.29, 6.6, 29.26], [1.17, 4.53, 29.23], [3.3, 2.65, 29.58], [1.66, 0.19, 29.57], [5.82, 16.76, 8.07], [4.12, 15.22, 7.32], [5.48, 13.45, 8.54], [4.32, 11.23, 8.1], [2.57, 20.26, 9.32], [1.52, 17.85, 9.42], [3.08, 15.68, 9.64], [1.49, 13.59, 10.07], [3.18, 11.61, 10.39], [4.6, 20.39, 10.94], [5.94, 18.25, 11.4], [4.49, 16.19, 11.82], [0.03, 14.08, 12.19], [4.43, 12.02, 12.61], [3.0, 20.75, 13.03], [1.5, 18.62, 13.41], [3.0, 16.6, 13.86], [1.57, 14.52, 14.28], [3.0, 12.44, 14.69], [4.5, 21.23, 15.15], [0.0, 19.1, 15.52], [4.43, 17.02, 15.94], [6.0, 14.94, 16.35], [4.5, 12.8, 16.73], [3.0, 21.6, 17.18], [1.57, 19.52, 17.6], [3.0, 17.44, 18.01], [1.5, 15.42, 18.47], [3.0, 13.28, 18.85], [1.43, 11.2, 19.26], [0.0, 19.94, 19.68], [4.5, 17.8, 20.05], [0.0, 15.78, 20.51], [4.57, 13.7, 20.92], [0.0, 11.63, 21.34], [1.5, 20.42, 21.79], [3.0, 18.28, 22.17], [1.43, 16.2, 22.58], [3.0, 14.13, 23.0], [1.5, 11.99, 23.38], [6.0, 20.78, 23.83], [4.57, 18.7, 24.25], [0.06, 16.68, 24.68], [4.56, 14.66, 25.09], [5.91, 12.46, 25.41], [1.39, 21.13, 25.89], [3.12, 19.17, 26.45], [1.62, 17.03, 26.71], [3.18, 15.08, 27.24], [1.81, 12.88, 27.15], [2.87, 10.67, 27.94], [4.61, 19.4, 28.9], [0.82, 17.61, 29.12], [4.8, 15.51, 29.25], [0.91, 13.52, 29.42], [4.64, 11.75, 29.51], [2.55, 1.22, 40.68], [1.55, 3.02, 39.35], [0.56, 1.22, 37.96], [1.54, 3.02, 34.61], [0.51, 1.2, 33.24], [2.59, 1.25, 32.07], [2.55, 4.82, 40.68], [1.55, 6.62, 39.35], [0.56, 4.82, 37.96], [1.6, 6.58, 34.46], [0.58, 4.78, 33.12], [2.67, 4.74, 31.87], [5.55, 3.02, 40.68], [4.55, 4.82, 39.35], [3.56, 3.02, 37.96], [4.62, 4.84, 34.56], [3.62, 3.03, 33.38], [5.59, 2.97, 31.85], [2.55, 8.43, 40.68], [1.55, 10.23, 39.35], [0.56, 8.43, 37.96], [1.56, 10.15, 34.45], [0.61, 8.3, 33.03], [2.64, 8.34, 31.75], [5.55, 6.62, 40.68], [4.55, 8.43, 39.35], [3.56, 6.62, 37.96], [4.6, 8.37, 34.45], [3.63, 6.59, 33.14], [5.62, 6.51, 31.7], [2.55, 12.03, 40.68], [1.55, 13.83, 39.35], [0.56, 12.03, 37.96], [1.47, 13.81, 34.44], [0.52, 11.94, 33.15], [2.52, 11.99, 31.73], [5.55, 10.23, 40.68], [4.55, 12.03, 39.35], [3.56, 10.23, 37.96], [4.49, 11.97, 34.46], [3.56, 10.16, 33.06], [5.61, 10.14, 31.77], [2.55, 15.64, 40.68], [1.55, 17.44, 39.35], [0.56, 15.63, 37.96], [1.47, 17.42, 34.35], [0.47, 15.62, 33.06], [2.45, 15.59, 31.61], [5.55, 13.83, 40.68], [4.55, 15.63, 39.35], [3.56, 13.83, 37.96], [4.44, 15.62, 34.38], [3.43, 13.8, 33.05], [5.45, 13.76, 31.8], [2.55, 19.24, 40.68], [1.55, 21.04, 39.35], [0.56, 19.24, 37.96], [1.5, 20.94, 34.49], [0.5, 19.24, 32.99], [2.49, 19.28, 31.6], [5.55, 17.44, 40.68], [4.55, 19.24, 39.35], [3.56, 17.44, 37.96], [4.49, 19.16, 34.38], [3.44, 17.4, 32.94], [5.46, 17.42, 31.67], [5.55, 21.04, 40.68], [4.55, 1.22, 39.35], [3.56, 21.04, 37.96], [4.57, 1.15, 34.62], [3.53, 20.96, 33.14], [5.53, 21.06, 31.74]], "relaxed_positions_A": [[2.82, 5.94, 8.07], [1.12, 4.41, 7.32], [2.48, 2.63, 8.54], [1.32, 0.42, 8.1], [5.57, 9.45, 9.32], [4.53, 7.04, 9.42], [0.08, 4.87, 9.64], [4.49, 2.78, 10.07], [0.18, 0.79, 10.39], [1.6, 9.58, 10.94], [2.93, 7.43, 11.4], [1.49, 5.37, 11.82], [3.03, 3.26, 12.19], [1.43, 1.21, 12.61], [0.0, 9.94, 13.03], [4.5, 7.8, 13.41], [0.0, 5.78, 13.86], [4.57, 3.71, 14.28], [0.0, 1.63, 14.69], [1.5, 10.42, 15.15], [3.0, 8.28, 15.52], [1.43, 6.21, 15.94], [3.0, 4.13, 16.35], [1.5, 1.99, 16.73], [0.0, 10.78, 17.18], [4.57, 8.71, 17.6], [0.0, 6.63, 18.01], [4.5, 4.61, 18.47], [0.0, 2.47, 18.85], [4.43, 0.39, 19.26], [3.0, 9.13, 19.68], [1.5, 6.99, 20.05], [3.0, 4.97, 20.51], [1.57, 2.89, 20.92], [3.0, 0.81, 21.34], [4.5, 9.61, 21.79], [0.0, 7.47, 22.17], [4.43, 5.39, 22.58], [0.0, 3.31, 23.0], [4.5, 1.18, 23.38], [3.0, 9.97, 23.83], [1.57, 7.89, 24.25], [3.02, 5.84, 24.65], [1.53, 3.82, 25.08], [2.91, 1.62, 25.45], [4.41, 10.29, 25.93], [0.04, 8.28, 26.49], [4.41, 6.2, 26.78], [5.91, 4.16, 26.97], [4.56, 2.05, 27.42], [5.76, 21.48, 27.91], [1.26, 8.85, 28.92], [3.67, 6.05, 29.36], [1.05, 4.57, 29.3], [3.52, 3.11, 29.59], [1.68, -0.0, 29.56], [5.82, 16.76, 8.07], [4.12, 15.22, 7.32], [5.48, 13.45, 8.54], [4.32, 11.23, 8.1], [2.57, 20.26, 9.32], [1.52, 17.85, 9.42], [3.08, 15.68, 9.64], [1.49, 13.59, 10.07], [3.18, 11.61, 10.39], [4.6, 20.39, 10.94], [5.94, 18.25, 11.4], [4.49, 16.19, 11.82], [0.03, 14.08, 12.19], [4.43, 12.02, 12.61], [3.0, 20.75, 13.03], [1.5, 18.62, 13.41], [3.0, 16.6, 13.86], [1.57, 14.52, 14.28], [3.0, 12.44, 14.69], [4.5, 21.23, 15.15], [0.0, 19.1, 15.52], [4.43, 17.02, 15.94], [6.0, 14.94, 16.35], [4.5, 12.8, 16.73], [3.0, 21.6, 17.18], [1.57, 19.52, 17.6], [3.0, 17.44, 18.01], [1.5, 15.42, 18.47], [3.0, 13.28, 18.85], [1.43, 11.2, 19.26], [0.0, 19.94, 19.68], [4.5, 17.8, 20.05], [0.0, 15.78, 20.51], [4.57, 13.7, 20.92], [0.0, 11.63, 21.34], [1.5, 20.42, 21.79], [3.0, 18.28, 22.17], [1.43, 16.2, 22.58], [3.0, 14.13, 23.0], [1.5, 11.99, 23.38], [6.0, 20.78, 23.83], [4.57, 18.7, 24.25], [0.06, 16.68, 24.66], [4.58, 14.66, 25.06], [5.9, 12.43, 25.42], [1.39, 21.13, 25.89], [3.08, 19.14, 26.42], [1.59, 17.01, 26.7], [3.21, 15.1, 27.18], [1.81, 12.88, 27.13], [2.83, 10.67, 28.0], [4.54, 19.39, 28.79], [0.8, 17.71, 29.1], [4.8, 15.56, 29.22], [0.89, 13.58, 29.39], [4.59, 11.87, 29.5], [2.5, 1.19, 40.57], [1.5, 2.99, 39.23], [0.52, 1.19, 37.84], [1.56, 3.0, 34.58], [0.54, 1.21, 33.17], [2.59, 1.26, 31.96], [2.5, 4.79, 40.57], [1.5, 6.59, 39.23], [0.52, 4.79, 37.84], [1.6, 6.61, 34.47], [0.61, 4.78, 33.17], [2.66, 4.75, 31.89], [5.51, 2.99, 40.57], [4.51, 4.79, 39.23], [3.52, 2.99, 37.84], [4.61, 4.83, 34.54], [3.63, 3.03, 33.32], [5.6, 3.01, 31.84], [2.5, 8.39, 40.57], [1.5, 10.2, 39.23], [0.52, 8.39, 37.84], [1.56, 10.16, 34.41], [0.62, 8.33, 33.02], [2.63, 8.33, 31.69], [5.51, 6.59, 40.57], [4.51, 8.39, 39.23], [3.52, 6.59, 37.84], [4.6, 8.4, 34.41], [3.64, 6.6, 33.12], [5.64, 6.52, 31.72], [2.5, 12.0, 40.57], [1.5, 13.8, 39.23], [0.52, 12.0, 37.84], [1.46, 13.81, 34.45], [0.51, 11.94, 33.11], [2.51, 12.01, 31.73], [5.51, 10.2, 40.57], [4.51, 12.0, 39.23], [3.52, 10.2, 37.84], [4.49, 11.97, 34.45], [3.56, 10.16, 33.0], [5.6, 10.18, 31.72], [2.5, 15.6, 40.57], [1.5, 17.41, 39.23], [0.52, 15.6, 37.84], [1.48, 17.42, 34.36], [0.47, 15.63, 33.06], [2.46, 15.57, 31.65], [5.51, 13.8, 40.57], [4.51, 15.6, 39.23], [3.52, 13.8, 37.84], [4.44, 15.62, 34.42], [3.44, 13.79, 33.08], [5.46, 13.78, 31.82], [2.5, 19.21, 40.57], [1.5, 21.01, 39.23], [0.52, 19.21, 37.84], [1.51, 20.96, 34.45], [0.5, 19.25, 32.97], [2.49, 19.25, 31.59], [5.51, 17.41, 40.57], [4.51, 19.21, 39.23], [3.52, 17.4, 37.84], [4.5, 19.18, 34.37], [3.46, 17.4, 32.96], [5.47, 17.4, 31.7], [5.51, 21.01, 40.57], [4.51, 1.19, 39.23], [3.52, 21.01, 37.84], [4.57, 1.15, 34.54], [3.54, 21.01, 33.09], [5.54, 21.04, 31.7]], "largest_force_eV_per_A": 0.051}, "notes_on_the_results": {"warnings": ["The crystals have begun to react or mix, and the values include that. These atoms have lost at least half of their shortest bonds to their own crystal, and are bonded to the other: 1 Te of CuGaTe₂ (from Ga to Y)."]}, "run_times": ["structure search with the learned potential PET-MAD and D3 (184 atoms): 357 s on 16 vCPUs (AMD EPYC).", "r²SCAN+rVV10 potentials and edges of a bulk crystal in our DFT code (8 atoms): 8 s on 16 vCPUs (AMD EPYC).", "HSE06 band edges of a bulk crystal in our DFT code (8 atoms): 24 s on 16 vCPUs (Intel Xeon).", "r²SCAN+rVV10 relaxation of a slab in our DFT code, 4 runs (112 to 184 atoms): 441 to 3,934 s each on 16 vCPUs (AMD EPYC).", "r²SCAN+rVV10 single point of a slab in our DFT code, 2 runs (184 atoms): 523 to 596 s each on 60 vCPUs (Intel Xeon).", "r²SCAN+rVV10 single point of a slab in our DFT code, 2 runs (112 atoms): 220 to 357 s each on 16 vCPUs (AMD EPYC).", "r²SCAN+rVV10 relaxation of a slab in our DFT code (72 atoms): 445 s on 16 vCPUs (Intel Xeon).", "r²SCAN+rVV10 single point of a slab in our DFT code (72 atoms): 198 s on 16 vCPUs (AMD EPYC)."]}